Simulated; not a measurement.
{"property": "how strain changes a point defect's energies", "host": "rock-salt MgO", "formula": "MgO", "defect": "N on a site of O", "symbol": "N_O", "method": "Plane-wave PAW DFT, in a supercell of 160 sites with one k-point away from Γ, Gaussian smearing of 0.01 eV and no symmetry, at 0 K and without vibrations, dispersion or spin–orbit coupling. Each charge starts from its own lowest site, structure and spin, which a search of many sites, rebonded shapes and random moves had found in r²SCAN and HSE06, without strain and with an older build. HSE06 relaxed the atoms to 0.005 eV/Å without strain, and to 0.01 at each strain of the series. DD-r²SCAN and r²SCAN each moved the atoms again, without strain. Each method has its own lattice and elastic constants, and its cutoff's middle is 510 eV in HSE06, 570 eV in DD-r²SCAN and 570 eV in r²SCAN. DD-r²SCAN is a dielectric-dependent global hybrid on r²SCAN, whose 33.3% of exact exchange is the inverse of r²SCAN's optical permittivity. G₀W₀ gives only the slope of the host's gap, on r²SCAN's orbitals and lattice and among 6×6×6 k-points. Each relaxed cell was searched for lower electronic states, with an open shell's net spin held. A strained one starts from the unstrained structure and magnetic order, so another form may come lower under strain. Dipoles come from the stress less the perfect supercell's, averaged over the defect's own symmetry. Charged formation energies have Kumagai and Oba's correction, with r²SCAN's static permittivity and its slope in the strain. Their dipoles take the band edge's own slope, in place of the program's estimated offset.", "known_error": "Against measurements, and as a share of their mean size, HSE06 missed the volumes of 12 dopants in Si, Ge, GaAs and diamond by 20% on average, the pressure shifts of 16 levels in Si, Ge, GaAs and InP by 19%, and the traceless dipoles of 6 defects in Si and diamond by 26%, with every clear sign right. Most of those levels' shifts are largely the band's own. No other host was checked, and so no oxide or nitride.", "definitions": "Strain and stress are positive in tension. The conventional cell's a lies along x and its b in the plane of x and y, and tensors are listed as xx, yy, zz, yz, xz and xy. The elastic dipole is minus the formation energy's slope in the strain, with the atoms' chemical potentials fixed. The relaxation volume is that energy's slope in the pressure, where 1 Å³ is 6.24 meV/GPa. It's the crystal's change of volume at a fixed number of sites. An atom's listed neighbours are only its nearest, and may leave out bonds that are over about a tenth longer. A charged defect's values depend on where its electrons go, and have the Fermi level tied to the valence band's top unless they name the conduction band. Where a strain splits either edge, dipoles and slopes take its mean, while the series takes the highest valence state and the lowest conduction one. Under biaxial strain the crystal is a film on the named plane with a free face, and under uniaxial stress a bar along the named direction with free sides, both by linear elasticity. Slopes are for the printed orientation under each equivalent plane or direction. The series takes at each sign the one that lowers the energy most, as if the defect could turn. Each charge is oriented and turned by itself, so the difference of two charges' printed slopes needn't be a level's.", "notes": ["By the search it can also take the charge +3 and +4, at which it wasn't strained.", "All the methods share a supercell and k-point that needn't have the host's symmetry. Where an unpaired electron has nearly equal orbitals to choose from, that can pick one or turn the dipole."], "host_crystal": {"space_group": "Fm-3m", "a_b_c_Å": {"HSE06": [4.202, 4.202, 4.202], "DD-r²SCAN": [4.166, 4.166, 4.166], "r²SCAN": [4.204, 4.204, 4.204]}, "volume_per_atom_Å3": {"HSE06": 9.27, "DD-r²SCAN": 9.04, "r²SCAN": 9.29}, "bulk_modulus_GPa": {"HSE06": 167, "DD-r²SCAN": 181, "r²SCAN": 167}, "elastic_constants_in_HSE06_GPa": {"C11": 306, "C12": 97, "C44": 155}, "band_gap_eV": {"HSE06": 6.55, "DD-r²SCAN": 8.94, "r²SCAN": 5.69}, "gap_under_pressure_meV_per_GPa": {"HSE06": 64.5, "DD-r²SCAN": 64.7, "r²SCAN": 61.2, "G₀W₀": 73.0}, "dipole_to_add_per_unit_charge_for_the_conduction_band_in_HSE06_eV": [10.8, 10.8, 10.8, 0.0, 0.0, 0.0]}, "states": [{"charge": 1, "net_spin_μB": 2, "structure_in_HSE06": {"point_group_within_0.04_Å": "-3m", "in_words": "One N has 6 Mg at 2.22 Å, and lies on a site of O, which in the perfect crystal has 6 neighbours at a mean 2.10 Å. The largest moments, in μB, are 1.36 on N.", "nearest_atoms_Å": ["N 0.00 0.00 0.00", "Mg -2.22 -0.03 0.03", "Mg -0.03 -0.03 2.22", "Mg 0.03 2.22 -0.03", "Mg 0.03 0.03 -2.22", "Mg -0.03 -2.22 0.03", "Mg 2.22 0.03 -0.03"]}, "Bader_charges_and_volumes_in_HSE06": "N -1.14 e and 14.5 Å³; the perfect host's Mg +1.74 e and 4.5 Å³; the perfect host's O -1.74 e and 14.1 Å³", "elastic_dipole_eV": {"HSE06": [4.6, 4.6, 4.6, -2.3, -2.3, 2.3], "DD-r²SCAN": [5.1, 5.1, 5.1, -2.4, -2.4, 2.4], "r²SCAN": [4.4, 4.4, 4.4, -2.4, -2.4, 2.4]}, "relaxation_volume_Å3": {"HSE06": 4.4, "DD-r²SCAN": 4.5, "r²SCAN": 4.2}, "relaxation_volume_with_the_Fermi_level_at_the_conduction_band_Å3": {"HSE06": 14.8, "DD-r²SCAN": 14.9, "r²SCAN": 14.0}, "slopes_of_the_formation_energy": {"meV_per_%_of_biaxial_strain": {"(0 0 1), (0 1 0), (1 0 0)": {"HSE06": -63, "DD-r²SCAN": -72, "r²SCAN": -61}}, "meV_per_%_of_strain_under_uniaxial_stress": {"[1 1 0], [1 0 -1], [0 1 -1]": {"HSE06": -54, "DD-r²SCAN": -59, "r²SCAN": -54}, "[1 -1 0], [0 1 1], [1 0 1]": {"HSE06": -5, "DD-r²SCAN": -8, "r²SCAN": -4}}}}, {"charge": 0, "net_spin_μB": 1, "structure_in_HSE06": {"point_group_within_0.04_Å": "-3m", "in_words": "One N has 6 Mg at 2.13 to 2.14 Å, and lies on a site of O, which in the perfect crystal has 6 neighbours at a mean 2.10 Å. The largest moments, in μB, are 0.70 on N.", "nearest_atoms_Å": ["N 0.00 0.00 0.00", "Mg -2.13 -0.03 0.03", "Mg -0.03 0.03 2.13", "Mg 0.03 2.13 0.03", "Mg 0.03 -0.03 -2.13", "Mg -0.03 -2.13 -0.03", "Mg 2.13 0.03 -0.03"]}, "Bader_charges_and_volumes_in_HSE06": "N -1.75 e and 15.4 Å³", "elastic_dipole_eV": {"HSE06": [3.2, 3.2, 3.2, 2.0, -2.0, 2.0], "DD-r²SCAN": [3.5, 3.5, 3.5, 2.0, -2.0, 2.0], "r²SCAN": [3.2, 3.2, 3.2, 2.0, -2.0, 2.0]}, "relaxation_volume_Å3": {"HSE06": 3.1, "DD-r²SCAN": 3.1, "r²SCAN": 3.1}, "slopes_of_the_formation_energy": {"meV_per_%_of_biaxial_strain": {"(0 0 1), (0 1 0), (1 0 0)": {"HSE06": -44, "DD-r²SCAN": -49, "r²SCAN": -44}}, "meV_per_%_of_strain_under_uniaxial_stress": {"[1 1 0], [1 0 -1], [0 1 1]": {"HSE06": -42, "DD-r²SCAN": -45, "r²SCAN": -42}, "[1 -1 0], [1 0 1], [0 1 -1]": {"HSE06": 0, "DD-r²SCAN": -1, "r²SCAN": 0}}}}, {"charge": -1, "net_spin_μB": 0, "structure_in_HSE06": {"point_group_within_0.1_Å": "m-3m", "in_words": "One N has 6 Mg at 2.05 Å, and lies on a site of O, which in the perfect crystal has 6 neighbours at a mean 2.10 Å.", "nearest_atoms_Å": ["N 0.00 0.00 0.00", "Mg 2.05 0.00 0.00", "Mg -2.05 0.00 0.00", "Mg 0.00 2.05 0.00", "Mg 0.00 0.00 2.05", "Mg 0.00 0.00 -2.05", "Mg 0.00 -2.05 0.00"]}, "Bader_charges_and_volumes_in_HSE06": "N -2.42 e and 16.3 Å³", "elastic_dipole_eV": {"HSE06": [5.2, 5.2, 5.2, 0.0, 0.0, 0.0], "DD-r²SCAN": [5.6, 5.6, 5.6, 0.0, 0.0, 0.0], "r²SCAN": [5.0, 5.0, 5.0, 0.0, 0.0, 0.0]}, "relaxation_volume_Å3": {"HSE06": 5.0, "DD-r²SCAN": 5.0, "r²SCAN": 4.8}, "relaxation_volume_with_the_Fermi_level_at_the_conduction_band_Å3": {"HSE06": -5.4, "DD-r²SCAN": -5.4, "r²SCAN": -5.0}, "slopes_of_the_formation_energy": {"meV_per_%_of_biaxial_strain": {"(0 0 1), (0 1 0), (1 0 0)": {"HSE06": -71, "DD-r²SCAN": -78, "r²SCAN": -70}}, "meV_per_%_of_strain_under_uniaxial_stress": {"[1 1 0], [1 -1 0], [1 0 -1], [0 1 1], [1 0 1], [0 1 -1]": {"HSE06": -34, "DD-r²SCAN": -37, "r²SCAN": -33}}}}], "levels": [{"transition": "(+1/0)", "above_the_valence_band_eV": {"HSE06": 1.07, "DD-r²SCAN": 2.11, "r²SCAN": 0.43}, "growth_of_its_distance_from_the_valence_band_meV_per_GPa": {"HSE06": -8, "DD-r²SCAN": -9, "r²SCAN": -7}, "growth_of_its_distance_from_the_conduction_band_meV_per_GPa": {"HSE06": 73, "DD-r²SCAN": 74, "r²SCAN": 68}}, {"transition": "(0/-1)", "above_the_valence_band_eV": {"HSE06": 2.44, "DD-r²SCAN": 3.73, "r²SCAN": 1.76}, "growth_of_its_distance_from_the_valence_band_meV_per_GPa": {"HSE06": 12, "DD-r²SCAN": 11, "r²SCAN": 11}, "growth_of_its_distance_from_the_conduction_band_meV_per_GPa": {"HSE06": 53, "DD-r²SCAN": 53, "r²SCAN": 50}}], "agreement_of_the_methods": "Each of the defect's volumes and slopes has 3 methods. Of the 16 that aren't close to zero, they agree on every sign, and their range is a median 8% of the largest size. They agree on the order of the charges' volumes.", "series_in_HSE06": {"hydrostatic_pressure": {"volume_change_%": [-1.5, 0.0, 1.5], "pressure_GPa": [2.59, 0.0, -2.42], "band_gap_eV": [6.718, 6.554, 6.395], "charge_+1": {"change_in_formation_energy_meV": [69, 0, -68], "the_same_at_the_conduction_band_meV": [232, 0, -228], "mean_distance_from_N_to_its_6_nearest_Mg_Å": [2.205, 2.219, 2.231]}, "charge_0": {"change_in_formation_energy_meV": [49, 0, -48], "mean_distance_from_N_to_its_6_nearest_Mg_Å": [2.124, 2.135, 2.146]}, "charge_-1": {"change_in_formation_energy_meV": [78, 0, -77], "mean_distance_from_N_to_its_6_nearest_Mg_Å": [2.043, 2.052, 2.061]}, "(+1/0)_above_the_valence_band_eV": [1.053, 1.073, 1.094], "(0/-1)_above_the_valence_band_eV": [2.465, 2.435, 2.405]}, "biaxial_strain_on_(0 0 1)_unless_another_is_named": {"strain_%": [-2.0, -1.0, 0.0, 1.0, 2.0], "stress_GPa": [-7.76, -3.63, 0.0, 3.2, 6.02], "volume_change_per_unit_strain": 1.36, "band_gap_eV": [6.792, 6.671, 6.554, 6.392, 6.232], "rise_of_the_valence_top_beyond_its_mean_slope_meV": [51, 29, 0, 15, 28], "charge_+1": {"change_in_formation_energy_meV": [171, 90, 0, -51, -109], "the_same_at_the_conduction_band_meV": [408, 206, 0, -213, -431], "mean_distance_from_N_to_its_6_nearest_Mg_Å": [2.197, 2.207, 2.219, 2.232, 2.248]}, "charge_0": {"change_in_formation_energy_meV": [96, 46, 0, -42, -82], "mean_distance_from_N_to_its_6_nearest_Mg_Å": [2.115, 2.125, 2.135, 2.145, 2.156]}, "charge_-1": {"change_in_formation_energy_meV": [87, 41, 0, -86, -172], "mean_distance_from_N_to_its_6_nearest_Mg_Å": [2.035, 2.044, 2.052, 2.06, 2.067]}, "(+1/0)_above_the_valence_band_eV": [0.998, 1.029, 1.073, 1.082, 1.1], "(0/-1)_above_the_valence_band_eV": [2.427, 2.431, 2.435, 2.391, 2.345]}, "uniaxial_stress_along_[1 1 0]_unless_another_is_named": {"strain_%": [-1.0, 0.0, 1.0], "stress_GPa": [-3.36, 0.0, 3.15], "volume_change_per_unit_strain": 0.65, "band_gap_eV": [6.59, 6.554, 6.438], "rise_of_the_valence_top_beyond_its_mean_slope_meV": [33, 0, 45], "charge_+1": {"direction": ["[1 -1 0]", null, "[1 1 0]"], "change_in_formation_energy_meV": [31, 0, -9], "the_same_at_the_conduction_band_meV": [67, 0, -125], "mean_distance_from_N_to_its_6_nearest_Mg_Å": [2.214, 2.219, 2.224]}, "charge_0": {"direction": ["[1 -1 0]", null, "[1 1 0]"], "change_in_formation_energy_meV": [-5, 0, -47], "mean_distance_from_N_to_its_6_nearest_Mg_Å": [2.13, 2.135, 2.141]}, "charge_-1": {"change_in_formation_energy_meV": [1, 0, -79], "mean_distance_from_N_to_its_6_nearest_Mg_Å": [2.048, 2.052, 2.056]}, "(+1/0)_above_the_valence_band_eV": [1.037, 1.073, 1.035], "(0/-1)_above_the_valence_band_eV": [2.441, 2.435, 2.403]}}, "run_times": ["HSE06 relaxation and search for lower states of the perfect supercell, in the DFT code (160 atoms): 27 s on one H100.", "HSE06 relaxation and search for lower states, in the DFT code, 3 runs (160 atoms): 26 to 42 s each on one H200.", "HSE06 relaxations and searches for lower states under strain of the perfect supercell, in the DFT code (160 atoms): 40 s on one H100.", "HSE06 relaxations and searches for lower states under strain of the perfect supercell, in the DFT code, 3 runs (160 atoms): 38 to 82 s each on one H200.", "HSE06 relaxations and searches for lower states under strain, in the DFT code, 3 runs (160 atoms): 172 to 285 s each on one H200.", "DD-r²SCAN relaxation and search for lower states of the perfect supercell, in the DFT code (160 atoms): 33 s on one H200.", "DD-r²SCAN relaxation and search for lower states, in the DFT code, 3 runs (160 atoms): 39 to 55 s each on one H200.", "r²SCAN relaxation and search for lower states of the perfect supercell, in the DFT code (160 atoms): 104 s on 8 vCPUs (AMD EPYC).", "r²SCAN relaxation and search for lower states, in the DFT code, 3 runs (160 atoms): 118 to 323 s each on 8 vCPUs (AMD EPYC)."]}